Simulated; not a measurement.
{"material": "C2/c Li₃TaO₄(001) on C2/m Ga₂O₃(100)", "family": "junctions of semiconductors and insulators", "design": {"substrate": "Ga2O3", "film": "Li3TaO4", "fit": 1}, "method": "One abrupt interface between two stoichiometric slabs in vacuum, at 0 K, with the film strained to the substrate. Indices are on the axes of each space group's standard setting. Each crystal was relaxed beforehand in r²SCAN+rVV10 in VASP. The learned potential PET-MAD ranked its faces and endings, and with D3 chose the arrangement, and but for magnetic metals and some other magnets set the film's thinning and inner displacements and each slab's far face, which DFT holds as they are. r²SCAN+rVV10 in our DFT code (PAW, 480 eV, dipole correction) relaxed up to 6 Å on each side of the interface, and the same atoms of each slab alone, for up to three pairs of endings. The values are those of the pair with the highest work of separation less the cost of its two cuts, which is the potential's less what the bare slabs gain in DFT. Band edges are those of the unstrained bulk crystals in HSE06, plus any spin–orbit shift from r²SCAN in VASP, lined up by the atoms' potentials in each slab's middle, and followed to the interface along any field there.", "check_against_measurements": {"summary": "The valence offsets were compared with published measurements on 103 pairs, whatever face was measured, and the conduction offsets on 40, many of them derived from measured gaps. They were 0.91 and 0.93 eV off (root mean square). Half of the valence offsets were within 0.38 eV, but 19 missed by over 1 eV, and the worst by 3.9 eV. Sorted afterwards, those with a face that is said to be made neutral by a partly filled plane, or with a warning of a field, did no better than predicting no change, and those with a gap of over 6 eV were about 1.2 eV off. The work and the dipole are unchecked. About a fifth of the library was added after this comparison: most of its magnets, ordered alloys and semimetals, every crystal of over 24 atoms, and those with Pr, Nd or a noble gas.", "properties": {"valence offset": {"bar": "missed, with a mean error in a change of 0.92 eV, against a bar of 0.35 and 1.76 for predicting no change", "least_change_taken_as_resolved": "0.95 eV"}, "conduction offset": {"bar": "missed, with a mean error in a change of 0.70 eV, against a bar of 0.35 and 1.42 for predicting no change", "least_change_taken_as_resolved": "0.95 eV"}}}, "known_limit": "Our DFT code often warns that a k-mesh, which is shifted off Γ, lacks the crystal's symmetry. For 107 bulk crystals with that warning, the HSE06 gaps were within 0.1 eV of VASP's. Its effect on the slabs is untested.", "warnings": ["Only those faces of Li₃TaO₄ that have small cells were tried, so it may have one of lower energy.", "Nothing tests how far the two crystals would react in time, or whether this interface could be grown. Other faces, endings or oxygen contents can give very different values."], "substrate": {"formula": "Ga2O3", "space_group": "C2/m", "lattice_lengths_A": [12.235, 3.04, 5.807], "face": "(100)", "cells_in_the_ending": 1, "outer_planes_before_relaxing": "GaO₂, Ga at 1.0 Å, O₂ at 2.1 Å", "on_the_relaxed_bare_face": "each element's outermost atom lies at a depth of 0.0 Å for O and 0.3 Å for Ga", "hse06_gap_eV": 4.17, "r2scan_rvv10_gap_without_spin_orbit_coupling_eV": 2.97, "spin_orbit_coupling_included": true, "bare_ionisation_energy_eV": 8.14, "bare_electron_affinity_eV": 3.97}, "film": {"formula": "Li3TaO4", "space_group": "C2/c", "lattice_lengths_A": [8.431, 8.459, 9.246], "face": "(001)", "cells_in_the_ending": 1, "outer_planes_before_relaxing": "Li₃TaO₄, Li₃TaO₄ at 2.2 Å", "on_the_relaxed_bare_face": "each element's outermost atom lies at a depth of 0.0 Å for O, 0.1 Å for Li and 0.6 Å for Ta", "note": "The lattice lengths are the unstrained crystal's, and the bare levels the strained film's.", "hse06_gap_eV": 6.16, "r2scan_rvv10_gap_without_spin_orbit_coupling_eV": 5.12, "spin_orbit_coupling_included": true, "bare_ionisation_energy_eV": 7.79, "bare_electron_affinity_eV": 1.63}, "fit": "1 cell of Li₃TaO₄(001) on 2 of Ga₂O₃(100), with [110] along [001], in 35.3 Å² and 160 atoms; the film is strained by +1.8% and −2.8% in the plane and +0.6% along its normal", "values": {"valence_offset_eV": -0.03, "conduction_offset_eV": 1.95, "work_of_separation_J_per_m2": 1.8, "shortest_distance_across_A": 1.94, "interface_dipole_eV": -0.38, "alignment": "between types I and II, as the two valence edges are nearly level"}, "standard_errors": {"valence_offset_eV": 0.04, "conduction_offset_eV": 0.04}, "definitions": {"valence_offset_eV": "The film's valence edge less the substrate's.", "conduction_offset_eV": "The film's conduction edge less the substrate's.", "work_of_separation_J_per_m2": "The energy to part the interface into two relaxed slabs, with the film still strained.", "shortest_distance_across_A": "The shortest distance between an atom of the substrate and one of the film.", "interface_dipole_eV": "How far joining raises the film's levels against the substrate's, from where a common vacuum level puts them.", "standard_errors": "Rough allowances for tied endings, a field in a slab, charge in r²SCAN's bands or a semimetal's gap on the k-mesh. They aren't statistical, and leave out the method's own error."}, "search": ["the learned potential PET-MAD, with D3's dispersion, relaxed 32 placings of 2 pairs of endings, and has a work of separation of 1.86 J/m² for this one", "Ga₂O₃ ends, before relaxing and in one cell of its face, in GaO₂, Ga at 1.0 Å, O₂ at 2.1 Å", "Li₃TaO₄ ends, before relaxing and in one cell of its face, in Li₃TaO₄, Li₃TaO₄ at 2.2 Å"], "other_endings": ["in the same DFT with Li₃TaO₄ ending in Li₃TaO₄, Li₃TaO₄ at 2.1 Å, which ranks 0.01 J/m² behind: valence offset −0.11 eV, conduction offset +1.88 eV, dipole −0.39 eV and work of separation 1.81 J/m², with a bare ionisation energy of 7.86 eV for Li₃TaO₄ and O–Ga nearest across (its joined cell's furthest atom, of Li, moved 0.17 Å)", "another pair of endings ties with the first, in this ranking or in the potential's alone, so its values could have come first"], "bonding": "shortest distance across 1.94 Å (O–Ga, the film's atom first); contacts within 1.17 times their covalent radii and 0.7 Å of both atoms' shortest: O–Ga 5.7 per nm² at 1.94–2.15 Å, Li–O 8.5 per nm² at 1.97–2.04 Å, Ta–O 2.8 per nm² at 2.11 Å", "structure": {"cell_A": [[0.0, 5.807, 0.0], [-6.079, 0.0, 0.0], [0.0, 0.0, 57.6]], "symbols": "O O Ga Ga O O Ga Ga O O O O Ga Ga O O Ga Ga O O O O Ga Ga O O Ga Ga O O O O Ga Ga O O Ga Ga O O O O Ga Ga O O Ga Ga O O O O Ga Ga O O Ga Ga O O O O Ga Ga O O Ga Ga O O O O Ga Ga O O Ga Ga O O Li O O Li Ta O Li O O Li O Ta Li O O Li Li O O Li Ta O Li O O Li O Ta Li O O Li Li O O Li Ta O Li O O Li O Ta Li O O Li Li O O Li Ta O Li O O Li O Ta Li O O Li Li O O Li Ta O Li O O Li O Ta Li O O Li", "substrate_atoms": 80, "positions_from_the_learned_potential_A": [[-1.52, 1.22, 7.27], [-1.52, 4.52, 7.29], [-3.04, 5.78, 7.55], [-1.52, 2.87, 8.15], [-3.04, 2.85, 9.21], [-3.04, 5.8, 9.44], [-1.52, 5.77, 10.45], [-0.0, 2.96, 11.16], [-1.52, 4.15, 11.29], [-1.52, 1.57, 11.36], [-3.04, 2.75, 13.18], [-0.0, 0.14, 13.27], [-1.52, 1.35, 13.35], [-3.04, 4.34, 14.16], [-1.52, 4.3, 15.2], [-1.52, 1.48, 15.28], [-3.04, 1.44, 16.32], [-1.52, 4.43, 17.13], [-3.04, 5.64, 17.21], [-3.04, 3.03, 17.29], [-1.52, 4.21, 19.12], [-1.52, 1.6, 19.21], [-3.04, 2.81, 19.29], [-1.52, 5.8, 20.1], [-3.04, 5.76, 21.14], [-3.04, 2.94, 21.22], [-1.52, 2.9, 22.26], [-0.0, 0.08, 23.07], [-1.52, 1.29, 23.15], [-1.52, 4.49, 23.23], [-3.04, 5.66, 25.07], [-6.07, 3.05, 25.14], [-1.52, 4.25, 25.2], [-3.05, 1.45, 26.03], [-1.52, 1.43, 27.05], [-1.5, 4.38, 27.13], [-3.02, 4.42, 28.12], [-1.49, 1.39, 28.98], [-3.0, 2.82, 29.12], [-3.02, 0.18, 29.09], [-4.56, 1.22, 7.27], [-4.56, 4.52, 7.29], [-0.0, 5.78, 7.55], [-4.56, 2.87, 8.15], [-0.0, 2.85, 9.21], [-0.0, 5.8, 9.44], [-4.56, 5.77, 10.45], [-3.04, 2.96, 11.16], [-4.56, 4.15, 11.29], [-4.56, 1.57, 11.36], [-6.08, 2.75, 13.18], [-3.04, 0.14, 13.27], [-4.56, 1.35, 13.35], [-6.08, 4.34, 14.16], [-4.56, 4.3, 15.2], [-4.56, 1.48, 15.28], [-6.08, 1.44, 16.32], [-4.56, 4.43, 17.13], [-6.08, 5.64, 17.21], [-6.08, 3.03, 17.29], [-4.56, 4.21, 19.12], [-4.56, 1.6, 19.21], [-6.08, 2.81, 19.29], [-4.56, 5.8, 20.1], [-6.08, 5.76, 21.14], [-6.08, 2.94, 21.22], [-4.56, 2.9, 22.26], [-3.04, 0.08, 23.07], [-4.56, 1.29, 23.15], [-4.56, 4.49, 23.23], [-6.07, 5.66, 25.07], [-3.04, 3.05, 25.15], [-4.56, 4.26, 25.21], [-6.07, 1.45, 26.03], [-4.56, 1.43, 27.09], [-4.57, 4.37, 27.16], [-0.01, 4.31, 28.19], [-4.61, 1.37, 29.04], [-0.03, 2.7, 29.1], [-0.02, 0.09, 29.15], [-4.27, 1.22, 50.0], [-2.62, 0.23, 50.33], [-0.36, 2.9, 50.27], [-5.1, 4.21, 49.8], [-1.26, 1.35, 49.69], [-5.92, 0.14, 49.7], [-1.78, 4.28, 50.15], [-3.03, 2.84, 49.62], [-1.55, 1.52, 47.79], [-3.13, 0.02, 47.57], [-4.54, 4.29, 47.72], [-3.25, 2.94, 47.72], [-5.78, 5.81, 47.66], [-4.44, 1.49, 47.57], [-1.64, 4.29, 47.54], [-6.07, 2.89, 47.44], [-1.55, 1.48, 45.63], [-2.93, 2.97, 45.69], [-0.08, 5.75, 45.65], [-4.54, 1.25, 45.57], [-1.53, 4.54, 45.58], [-2.96, 5.78, 45.52], [-4.57, 4.44, 45.47], [-0.09, 2.97, 45.47], [-1.44, 4.26, 43.61], [-3.04, 2.8, 43.59], [-4.65, 1.48, 43.57], [-0.01, 2.69, 43.51], [-3.06, 0.22, 43.51], [-1.45, 1.48, 43.44], [-4.67, 4.28, 43.41], [-0.01, 5.76, 43.4], [-1.53, 4.34, 41.54], [-6.0, 2.97, 41.54], [-3.12, 5.75, 41.48], [-1.79, 1.45, 41.45], [-4.37, 4.34, 41.44], [-3.11, 2.94, 41.4], [-4.49, 1.44, 41.35], [-5.98, 5.74, 41.33], [-4.68, 4.4, 39.47], [-0.09, 2.9, 39.45], [-1.47, 1.39, 39.41], [-0.21, 5.8, 39.37], [-2.79, 2.89, 39.36], [-1.46, 4.39, 39.33], [-4.66, 1.36, 39.26], [-3.05, 5.81, 39.27], [-4.57, 4.38, 37.4], [-5.99, 0.06, 37.4], [-3.13, 2.86, 37.36], [-1.52, 4.12, 37.3], [-4.57, 1.65, 37.3], [-6.01, 2.86, 37.24], [-1.54, 1.53, 37.21], [-3.14, 0.07, 37.2], [-4.49, 1.36, 35.34], [-0.01, 5.7, 35.31], [-1.63, 4.38, 35.3], [-3.06, 5.59, 35.22], [-0.04, 3.09, 35.23], [-4.5, 4.38, 35.17], [-1.63, 1.37, 35.13], [-3.06, 2.85, 35.14], [-4.57, 1.4, 33.09], [-2.96, 0.07, 33.28], [-0.1, 2.83, 33.23], [-4.87, 4.35, 33.2], [-1.34, 1.42, 33.15], [-0.09, 0.03, 33.14], [-1.43, 4.33, 33.14], [-2.98, 2.79, 33.1], [-1.61, 1.5, 31.17], [-3.12, 0.07, 31.1], [-4.52, 4.36, 31.23], [-3.13, 3.14, 31.19], [-0.03, 5.56, 31.07], [-4.43, 1.58, 30.98], [-1.65, 4.29, 31.14], [-0.0, 2.98, 31.05]], "relaxed_positions_A": [[-1.52, 1.22, 7.27], [-1.52, 4.52, 7.29], [-3.04, 5.78, 7.55], [-1.52, 2.87, 8.15], [-3.04, 2.85, 9.21], [-3.04, 5.8, 9.44], [-1.52, 5.77, 10.45], [-0.0, 2.96, 11.16], [-1.52, 4.15, 11.29], [-1.52, 1.57, 11.36], [-3.04, 2.75, 13.18], [0.0, 0.14, 13.27], [-1.52, 1.35, 13.35], [-3.04, 4.34, 14.16], [-1.52, 4.3, 15.2], [-1.52, 1.48, 15.28], [-3.04, 1.44, 16.32], [-1.52, 4.43, 17.13], [-3.04, 5.64, 17.21], [-3.04, 3.03, 17.29], [-1.52, 4.21, 19.12], [-1.52, 1.6, 19.21], [-3.04, 2.81, 19.29], [-1.52, 5.8, 20.1], [-3.04, 5.76, 21.14], [-3.04, 2.94, 21.22], [-1.52, 2.9, 22.26], [0.0, 0.08, 23.07], [-1.52, 1.29, 23.15], [-1.52, 4.49, 23.23], [-3.04, 5.66, 25.07], [-6.07, 3.05, 25.14], [-1.52, 4.25, 25.21], [-3.05, 1.45, 26.04], [-1.52, 1.43, 27.06], [-1.5, 4.38, 27.12], [-3.02, 4.42, 28.12], [-1.49, 1.39, 29.0], [-3.0, 2.82, 29.11], [-3.03, 0.18, 29.08], [-4.56, 1.22, 7.27], [-4.56, 4.52, 7.29], [-0.0, 5.78, 7.55], [-4.56, 2.87, 8.15], [-0.0, 2.85, 9.21], [-0.0, 5.8, 9.44], [-4.56, 5.77, 10.45], [-3.04, 2.96, 11.16], [-4.56, 4.15, 11.29], [-4.56, 1.57, 11.36], [-6.08, 2.75, 13.18], [-3.04, 0.14, 13.27], [-4.56, 1.35, 13.35], [-6.08, 4.34, 14.16], [-4.56, 4.3, 15.2], [-4.56, 1.48, 15.28], [-6.08, 1.44, 16.32], [-4.56, 4.43, 17.13], [-6.08, 5.64, 17.21], [-6.08, 3.03, 17.29], [-4.56, 4.21, 19.12], [-4.56, 1.6, 19.21], [-6.08, 2.81, 19.29], [-4.56, 5.8, 20.1], [-6.08, 5.76, 21.14], [-6.08, 2.94, 21.22], [-4.56, 2.9, 22.26], [-3.04, 0.08, 23.07], [-4.56, 1.29, 23.15], [-4.56, 4.49, 23.23], [-6.08, 5.66, 25.06], [-3.04, 3.05, 25.15], [-4.56, 4.26, 25.22], [-6.08, 1.45, 26.04], [-4.56, 1.43, 27.09], [-4.57, 4.37, 27.15], [-0.01, 4.31, 28.19], [-4.61, 1.38, 29.04], [-0.03, 2.7, 29.08], [-0.02, 0.1, 29.13], [-4.27, 1.22, 50.0], [-2.62, 0.23, 50.33], [-0.36, 2.9, 50.27], [-5.1, 4.21, 49.8], [-1.26, 1.35, 49.69], [-5.92, 0.14, 49.7], [-1.78, 4.28, 50.15], [-3.03, 2.84, 49.62], [-1.55, 1.52, 47.79], [-3.12, 0.02, 47.57], [-4.54, 4.29, 47.72], [-3.24, 2.94, 47.72], [-5.77, 5.81, 47.66], [-4.44, 1.49, 47.57], [-1.64, 4.29, 47.54], [-6.07, 2.89, 47.44], [-1.55, 1.48, 45.64], [-2.92, 2.97, 45.69], [-0.08, 5.75, 45.65], [-4.54, 1.25, 45.58], [-1.53, 4.54, 45.58], [-2.96, 5.78, 45.52], [-4.57, 4.44, 45.47], [-0.09, 2.97, 45.48], [-1.44, 4.26, 43.61], [-3.04, 2.8, 43.6], [-4.65, 1.48, 43.57], [-0.01, 2.69, 43.51], [-3.06, 0.22, 43.51], [-1.45, 1.48, 43.45], [-4.67, 4.28, 43.41], [-0.01, 5.76, 43.41], [-1.53, 4.34, 41.54], [-5.99, 2.97, 41.54], [-3.12, 5.75, 41.48], [-1.79, 1.45, 41.45], [-4.37, 4.34, 41.44], [-3.11, 2.94, 41.4], [-4.48, 1.44, 41.35], [-5.98, 5.74, 41.33], [-4.67, 4.4, 39.48], [-0.09, 2.9, 39.46], [-1.46, 1.39, 39.41], [-0.2, 5.8, 39.37], [-2.79, 2.89, 39.36], [-1.46, 4.39, 39.33], [-4.66, 1.36, 39.26], [-3.04, 5.81, 39.27], [-4.57, 4.38, 37.4], [-5.99, 0.06, 37.4], [-3.13, 2.86, 37.36], [-1.52, 4.12, 37.3], [-4.57, 1.65, 37.3], [-6.01, 2.86, 37.24], [-1.53, 1.53, 37.21], [-3.14, 0.07, 37.2], [-4.49, 1.36, 35.33], [-0.02, 5.71, 35.33], [-1.63, 4.38, 35.29], [-3.07, 5.59, 35.23], [-0.03, 3.08, 35.23], [-4.5, 4.38, 35.16], [-1.62, 1.37, 35.12], [-3.06, 2.85, 35.14], [-4.57, 1.4, 33.12], [-2.96, 0.08, 33.27], [-0.1, 2.83, 33.21], [-4.88, 4.35, 33.2], [-1.34, 1.42, 33.15], [-0.09, 0.03, 33.12], [-1.44, 4.34, 33.15], [-2.97, 2.79, 33.09], [-1.61, 1.51, 31.14], [-3.13, 0.07, 31.12], [-4.53, 4.36, 31.21], [-3.14, 3.14, 31.19], [-0.03, 5.56, 31.07], [-4.44, 1.58, 30.97], [-1.66, 4.3, 31.12], [-0.0, 2.98, 31.05]], "largest_force_eV_per_A": 0.058}, "run_times": ["structure search with the learned potential PET-MAD and D3 (160 atoms): 301 s on 16 vCPUs (Intel Xeon).", "r²SCAN+rVV10 potentials and edges of a bulk crystal in our DFT code, 2 runs (10 to 32 atoms): 6 to 25 s each on 16 vCPUs (AMD EPYC).", "HSE06 band edges of a bulk crystal in our DFT code (10 atoms): 10 s on 16 vCPUs (AMD EPYC).", "HSE06 band edges of a bulk crystal in our DFT code (32 atoms): 13 s on 60 vCPUs (AMD EPYC).", "r²SCAN+rVV10 relaxation of a slab in our DFT code, 5 runs (80 to 160 atoms): 54 to 584 s each on 16 vCPUs (AMD EPYC).", "r²SCAN+rVV10 single point of a slab in our DFT code, 5 runs (80 to 160 atoms): 27 to 111 s each on 16 vCPUs (AMD EPYC)."]}